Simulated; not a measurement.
{"formula": "Mn8N", "space_group": "P4_2/mnm", "property": "orbital make-up of the electronic states", "method": {"name": "r²SCAN, with Löwdin's projections of the states", "program": "our DFT code", "known_error": "In our tests on 61 crystals, our DFT code and VASP agreed within 0.05 eV on a centre and 1 point on a share nine times in ten, but another choice of orbitals often changes a share by 10 to 60% of itself, and typically moves a centre by 0.1 eV, or by 0.3 for an early metal's d and 0.7 for a metal's p."}, "notes": ["Our DFT code projects the states on free atoms' orbitals, made orthogonal by Löwdin's method, and our own script averages over energy, so counts and shares are approximate.", "A shell's centre is the mean energy of the middle 80% of its filled states, over all its element's atoms, and its marks are the means around their 10% and 90% points. Its count includes its share of the bonds, so a formally empty shell has one too.", "What a shell has below the lowest energy that is counted, as in the 2s bands of N, O and F, is left out, so its count can be short.", "Energies are from the Fermi level, and states are counted down to −12 eV. A shell may have gaps between its marks, so its centre is a mean and needn't be a level. Weight in a distant band can pull a mark far out, and the centre too.", "Densities of states are of both spins, and are converged to about 5%, except beside narrow peaks and in dips. Those at the Fermi level are averaged over about 0.1 eV, so beside a steep edge they take in its tail.", "The rest of the states lies in shells that aren't named, such as most elements' outer s, or in no orbital, as between the atoms. Most metals' empty p shells aren't projected on, so their neighbours' counts and shares take in part of that weight.", "The remaining notes are on the crystal's structure and ground state.", "r²SCAN can give a metal moments that are too large, or that the real one lacks, and can choose the wrong order.", "r²SCAN's large moments on Mn made several metals' volumes over 5% too large in our tests."], "values": {"filled_shells": {"Mn 3d": {"electrons_per_atom": 5.5, "centre_eV": -3.47, "lower_mark_eV": -4.9, "upper_mark_eV": -1.4}, "N 2p": {"electrons_per_atom": 4.4, "centre_eV": -5.59, "lower_mark_eV": -7.3, "upper_mark_eV": -2.0}}, "states_at_the_fermi_level_per_eV_per_atom": 0.6, "mean_states_per_eV_per_atom_in_ranges_from_the_fermi_level": {"−1.5 to 0 eV": 0.54, "−0.3 to 0 eV": 0.55, "0 to 0.3 eV": 0.61, "0 to 1.5 eV": 1.13}, "shares_at_the_fermi_level_percent": {"Mn 3d": 74, "N 2p": 1, "the rest": 25}, "states_at_the_fermi_level_per_eV_per_atom_of_its_element": {"Mn 3d": 0.5, "N 2p": 0.074}}, "structure": {"cell": {"a": 8.969, "c": 3.046}, "sites": [["Mn", "4f", 0.151, 0.151, 0], ["Mn", "4f", 0.3838, 0.3838, 0], ["Mn", "8i", 0.1165, 0.6266, 0], ["N", "2a", 0, 0, 0]], "relaxed_in": "r²SCAN", "starting_structure": "a guess, made by putting other elements into another crystal's structure, and relaxing or resizing it with learned potentials"}, "ground_state": {"method": "r²SCAN", "program": "our DFT code", "energy_above_hull_meV_per_atom": 16, "magnetic_order": "antiferromagnetic"}, "notes_on_the_results": {"notes": ["Within 1.5 eV of the Fermi level the density of states, per eV and atom and averaged over about 0.1 eV, is highest (1.65) at +1.10 eV. Within 1.5 eV of the Fermi level it is lowest (0.45) at −0.65 eV."]}, "run_times": {"this_property": ["Our DFT code, r²SCAN single point with density of states (18 atoms, 192 k-points, 1,408-point k-mesh for the density of states, spin-polarised): 3.9 min on 16 vCPUs (Intel Xeon)."]}}